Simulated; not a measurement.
{"property": "nucleation of a metal on a surface: a small cluster, flat against heaped", "metal": "Ta", "atoms": 5, "substrate": "bare TiN(111), ending in Ti", "series": ["Ta clusters on bare TiN(111), ending in Ti, by the number of atoms", "Clusters of 5 atoms on bare TiN(111), ending in Ti, by the metal", "Clusters of 5 Ta atoms, by the substrate"], "slab": "The slab was cut from the bulk crystal, with 7 atomic layers, of which 4 are Ti. The lowest 3 are held at the bulk's places. A held layer of O covers its back. Its cell has 96 atoms. This slab's lowest state is magnetic in r²SCAN+rVV10, and more weakly so in RPBE, which wasn't checked against a measurement.", "method": "Plane-wave PAW DFT, with a dipole correction, a 3×3 k-mesh and 0.15 eV of Gaussian smearing, from which the energies are extrapolated to none. PBEsol (cutoff 510 eV) chose the structures. r²SCAN+rVV10 (570 eV) and RPBE (510 eV) relaxed those again wherever they give a value, with no wider search. All are on r²SCAN+rVV10's lattice. In the DFT code each final energy had a search for lower electronic states with collinear spins, which doesn't try every magnetic order. There is no spin–orbit, zero-point or thermal term, and no vibrations were calculated. The free atom is in each method's lowest state, which needn't be the real atom's.", "search": "The learned potentials PET-MAD-S v1.6.0 and PET-OMat-S v1.0.0 (with D3) and a third one relaxed 470 random, grown and altered starts, and any that split or came within 4.3 Å of its periodic image was dropped. PBEsol at 450 eV on a 2×2 k-mesh shifted off Γ began to relax 19 of their low structures, and went on with 6, of which 3 had the full settings. A potential also chose some of the relaxations' steps, but every structure here ends on DFT's own forces (at most 0.06 eV/Å, or 0.08 in the other relaxed methods).", "definitions": "A cluster is heaped if an atom sits on top of others, or stands over 1.2 Å above one and clearly further from the slab, so an upright one counts. Any other is called flat, and can be tilted, puckered or even three-dimensional. Either may be a saddle. One under which a bond of the slab has parted counts apart, as reacted. Reactions, alloying and defects weren't searched for. But for their difference, the energies are of the lower of flat and heaped, and a positive binding is a gain.", "known_errors": "This method missed our own marks against measurements. In r²SCAN+rVV10, dimers' binding on metals had a median error of 47% (0.09 eV; always guessing the measured median gives 34%), too strong in 6 of 14, with the right sign in 10 of 11 changes over 0.1 eV. Lone atoms' binding, nearly all on metals, had a median error of 26% (0.53 eV; always guessing the measured median gives 15%), too strong in 21 of 26, with the right sign in 48 of 62 changes over 0.1 eV. Whether the flat cluster of six is the lower gave the observed wetting in 50 of 59 pairs, and wrongly said 'wets' in 9 and 'does not wet' in 0, while guessing that metals alone are wetted gets 50. No nitride, silica or passivated face was among these. A search of twice the effort from another seed, on 25 random pairs of this sort, ended over 0.1 eV lower for 8 of 129 structures and as much higher for 1 (by at most 1.2 eV, or 11% of that one's binding against free atoms). It found 6 forms that the first hadn't, and missed 3. With a denser mesh (and a metal one layer thicker) or a wider sheet, the binding per atom of 12 clusters of four against free atoms moved by at most 0.09 eV (2%). Heaped less flat moved by at most 0.11 eV (10% of its mean size), but for one case whose new search missed the lowest heap, by 2.0 eV.", "doubts": ["Some of these results are doubtful; see the notes after them."], "energies_eV": {"heaped less flat, for the whole cluster (positive if flat is lower)": {"PBEsol": 1.01, "r²SCAN+rVV10": 0.98, "RPBE": 0.86}, "binding per atom, against lone adatoms": {"PBEsol": 1.25, "r²SCAN+rVV10": 0.93, "RPBE": 1.01}, "binding of the last atom, against a lone adatom": {"PBEsol": 1.42, "r²SCAN+rVV10": 1.1, "RPBE": 1.13}, "energy per atom over the bulk metal": {"PBEsol": 1.06, "r²SCAN+rVV10": 1.16, "RPBE": 0.93}, "binding per atom, against free atoms": {"PBEsol": 7.87, "r²SCAN+rVV10": 7.15, "RPBE": 6.54}, "binding against two clusters, of 3 and 2 atoms": {"PBEsol": 1.36, "r²SCAN+rVV10": 1.36, "RPBE": 1.18}}, "agreement_on_the_sign": {"heaped less flat, for the whole cluster (positive if flat is lower)": "all 3 methods agree", "binding per atom, against lone adatoms": "all 3 methods agree"}, "structures_in_PBEsol": {"surface_cell_ang": [[10.35, 0.0], [-5.17, 8.96]], "flat": {"shape": "planar", "raised_atoms": 0, "distances_between_neighbours_ang": [2.54, 2.55, 2.63, 2.73, 2.75, 2.79, 2.85], "each_atom's_nearest_in_the_slab_ang": ["Ti 2.69, Ti 2.79", "Ti 2.80, Ti 2.85, Ti 2.94", "Ti 2.61, Ti 2.82", "Ti 2.62, Ti 2.63", "Ti 2.50, Ti 2.72"], "heights_over_the_clean_slab's_highest_atom_but_H_ang": [2.29, 2.35, 2.22, 2.12, 2.09], "largest_move_of_a_slab_atom_but_H_ang": 0.16, "bader_charge_e": -2.29, "atoms'_Hirshfeld_moments_muB": [0.0, 0.0, 0.0, 0.0, 0.0], "moment_of_the_cell_muB": 0.0, "work_function_eV": 3.53, "binding_within_the_cluster_lifted_off_and_frozen_eV": 21.04, "binding_of_that_frozen_cluster_to_the_slab_eV": 18.3, "distance_to_its_periodic_image_ang": 5.4, "atoms_from_its_middle_ang": ["Ta 0.73 -0.85 0.07", "Ta -0.01 1.90 0.14", "Ta -1.87 0.17 0.01", "Ta -1.30 -2.51 -0.10", "Ta 2.45 1.29 -0.12"], "nearest_slab_atoms_ang": ["Ti 3.54 1.92 -2.28", "Ti -1.56 -1.05 -2.28", "Ti -1.57 -3.99 -2.24", "Ti 0.95 0.48 -2.25", "Ti 0.90 -2.48 -2.18", "Ti -1.56 1.90 -2.20", "Ti 1.01 3.32 -2.10", "Ti -4.16 0.44 -2.18", "Ti 3.50 -0.97 -2.12", "N -0.72 -2.55 -3.41", "N 1.85 1.95 -3.39"]}, "heaped": {"shape": "three-dimensional", "raised_atoms": 1, "distances_between_neighbours_ang": [2.48, 2.48, 2.59, 2.65, 2.65, 2.9, 2.9, 3.06, 3.27], "each_atom's_nearest_in_the_slab_ang": ["Ti 2.66, Ti 2.80, Ti 2.85", "Ti 4.13", "Ti 2.69, Ti 2.69, Ti 3.06", "Ti 2.66, Ti 2.80, Ti 2.85", "Ti 2.70, Ti 2.84, Ti 2.84"], "heights_over_the_clean_slab's_highest_atom_but_H_ang": [2.16, 3.96, 2.26, 2.16, 2.26], "largest_move_of_a_slab_atom_but_H_ang": 0.1, "bader_charge_e": -1.67, "atoms'_Hirshfeld_moments_muB": [0.0, 0.0, 0.0, 0.0, 0.0], "moment_of_the_cell_muB": 0.0, "work_function_eV": 3.7, "binding_within_the_cluster_lifted_off_and_frozen_eV": 23.87, "binding_of_that_frozen_cluster_to_the_slab_eV": 14.46, "distance_to_its_periodic_image_ang": 5.9, "atoms_from_its_middle_ang": ["Ta 0.15 1.64 -0.40", "Ta -0.30 0.00 1.40", "Ta -2.24 0.00 -0.30", "Ta 0.15 -1.64 -0.40", "Ta 2.24 0.00 -0.30"], "nearest_slab_atoms_ang": ["Ti 0.78 -2.96 -2.62", "Ti 0.78 2.96 -2.62", "Ti -1.75 1.46 -2.51", "Ti -1.75 -1.45 -2.51", "Ti 0.79 0.00 -2.58", "Ti 3.32 -1.44 -2.50", "Ti 3.32 1.44 -2.50", "Ti -4.35 0.00 -2.52"]}}, "lone_adatom": {"binding_against_the_free_atom_eV": {"PBEsol": 6.62, "r²SCAN+rVV10": 6.21, "RPBE": 5.53}, "in_PBEsol": {"each_atom's_nearest_in_the_slab_ang": ["Ti 2.58, Ti 2.60, Ti 2.60"], "heights_over_the_clean_slab's_highest_atom_but_H_ang": [1.97], "largest_move_of_a_slab_atom_but_H_ang": 0.08, "bader_charge_e": -0.6, "atoms'_Hirshfeld_moments_muB": [1.5], "moment_of_the_cell_muB": -2.1, "work_function_eV": 4.1}}, "free_atom's_unpaired_electrons": {"PBEsol": 3.0, "r²SCAN+rVV10": 3.0, "RPBE": 3.0}, "bulk_metal_cohesive_energy_eV": {"PBEsol": 8.93, "r²SCAN+rVV10": 8.3, "RPBE": 7.48}, "clean_slab_in_PBEsol": {"work_function_eV": 4.6}, "other_runs": "Those of the lone adatom, the clean slab and the other references are in this pair's record of two atoms, and each smaller cluster's in its own.", "notes_on_the_results": {"doubts": ["Under the lone adatom, the slab's own moment changed by -4 μB in PBEsol.", "Under the flat cluster of 4, the slab's own moment changed by -7 μB in PBEsol.", "Under the heaped cluster of 4, the slab's own moment changed by -7 μB in PBEsol.", "Under the flat cluster, the slab's own moment changed by -7 μB in PBEsol.", "Under the heaped cluster, the slab's own moment changed by -7 μB in PBEsol.", "The program questioned the state or energy of the lone adatom in r²SCAN+rVV10 (unconfirmed_state) and the lone adatom in RPBE (unconfirmed_state).", "The clean slab is magnetic in PBEsol, r²SCAN+rVV10 and RPBE, which may be an artefact, and the energies there include whatever of that magnetism the metal quenches."]}, "run_times": ["relaxations with a learned potential, and not DFT, 5 runs (101 atoms): 1 to 20 s each on one shared H100.", "search for a cluster's structures on the learned potential PET-MAD-S v1.6.0 (101 atoms): 487 s on 8 vCPUs (Intel Xeon).", "search for a cluster's structures on the learned potential PET-OMat-S v1.0.0 (101 atoms): 841 s on 8 vCPUs (Intel Xeon).", "PBEsol points of a first look at a cluster, in the DFT code, 9 runs (101 atoms): 91 to 709 s each on 16 vCPUs (AMD EPYC, Intel Xeon).", "PBEsol points of a first look at a cluster (first steps chosen on PET-OMat-S v1.0.0, corrected to them), in the DFT code, 7 runs (101 atoms): 104 to 420 s each on 16 vCPUs (AMD EPYC, Intel Xeon).", "PBEsol points of a first look at a cluster (first steps chosen on PET-MAD-S v1.6.0, corrected to them), in the DFT code, 3 runs (101 atoms): 106 to 374 s each on 16 vCPUs (AMD EPYC, Intel Xeon).", "PBEsol points that relax a cluster (first steps chosen on PET-OMat-S v1.0.0, corrected to them), in the DFT code, 2 runs (101 atoms): 300 to 539 s each on 16 vCPUs (AMD EPYC).", "PBEsol points that relax a cluster, in the DFT code, 2 runs (101 atoms): 261 to 352 s each on 16 vCPUs (Intel Xeon).", "PBEsol points that relax a cluster (first steps chosen on PET-MAD-S v1.6.0, corrected to them), in the DFT code, 2 runs (101 atoms): 167 to 472 s each on 16 vCPUs (Intel Xeon).", "PBEsol points that relax a cluster, with the search for lower states (first steps chosen on PET-MAD-S v1.6.0, corrected to them), in the DFT code, 2 runs (101 atoms): 377 to 407 s each on 32 vCPUs (Intel Xeon).", "PBEsol points that relax a cluster, with the search for lower states, in the DFT code (101 atoms): 596 s on 32 vCPUs (Intel Xeon).", "r²SCAN+rVV10 points that relax a cluster, with the search for lower states, in the DFT code (101 atoms): 799 s on 32 vCPUs (AMD EPYC).", "RPBE points that relax a cluster, with the search for lower states, in the DFT code (101 atoms): 468 s on 32 vCPUs (Intel Xeon).", "PBEsol single points of a cluster lifted off its slab, with the search for lower states, in the DFT code, 2 runs (5 atoms): 144 to 262 s each on 8 vCPUs (Intel Xeon).", "r²SCAN+rVV10 points that relax a cluster, with the search for lower states (first steps chosen on PET-MAD-S v1.6.0, corrected to them), in the DFT code (101 atoms): 1,333 s on 32 vCPUs (AMD EPYC).", "RPBE points that relax a cluster, with the search for lower states (first steps chosen on PET-MAD-S v1.6.0, corrected to them), in the DFT code (101 atoms): 638 s on 32 vCPUs (Intel Xeon)."]}